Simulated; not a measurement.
{"series": "The cleavage of hcp Ru on (0 0 0 1), with H between sites", "what_changes": "the coverage", "about": "These values are gathered from the members' own records, and the series may have further members that aren't given here. A pair of members is compared in the methods that have both. The methods disagree on it if two put it in opposite orders, each by more than any stated margin, and it's otherwise too close to tell if one is within that margin. Signs are counted likewise. A percentage is null where the mean size is within the margin. Agreement between methods doesn't show that they're right.", "quantities": [{"quantity": "the change in the relaxed work of separation, in eV for each guest", "methods_and_checks": ["The work of separation is the energy to part the crystal at a cut, per unit area, and so is the sum of the two new faces' energies. The rigid one moves the two sides apart with no atom relaxed, and the traction is its slope with the opening. The relaxed work's change for each guest is the guest's energy on the new face less that in the crystal, which is the segregation energy in Rice and Wang's theory of embrittlement. A negative one weakens the crystal. The number of guests is fixed, as in a fast fracture, and every cell is neutral. r²SCAN relaxed a member in VASP 6.6.1 (a patched build), and any other functional is a single point on its structures, strained to its own lattice but for HSE06 and r²SCAN+rVV10. On the cases calculated so far, the main method passed its check against published measurements, most of them taken from abstracts or at second hand: against hydrogen's measured heats of adsorption on metals, less those of solution, the sign was right in 16 of 16. The size was off by 27% (0.19 eV) at the median of 16, and typically 1.3 times the measured one, and the order was right in 96% of the pairs whose measurements differ by over 30%."], "members": [{"member": "1.75 per nm²", "r2SCAN": -0.97, "PBEsol": -0.92, "RPBE": -0.9, "r2SCAN+rVV10": -0.99}, {"member": "3.95 per nm²", "r2SCAN": -1.0, "PBEsol": -0.95, "RPBE": -0.92, "r2SCAN+rVV10": -0.98}, {"member": "5.26 per nm²", "r2SCAN": -1.04, "PBEsol": -0.99, "RPBE": -0.96, "r2SCAN+rVV10": -1.04}, {"member": "7.9 per nm²", "r2SCAN": -0.99, "PBEsol": -0.94, "RPBE": -0.91, "r2SCAN+rVV10": -0.97}, {"member": "15.79 per nm²", "r2SCAN": -0.9, "PBEsol": -0.84, "RPBE": -0.83, "r2SCAN+rVV10": -0.89}, {"member": "31.58 per nm²", "r2SCAN": -0.97, "PBEsol": -0.91, "RPBE": -0.89, "r2SCAN+rVV10": -0.97}], "agreement": {"margin": 0.03, "all methods": {"on_each_member's_sign": {"agree": 6, "disagree": 0}, "on_each_pair's_order": {"agree": 9, "disagree": 0, "too_close_to_tell": 6}}, "PBEsol against r2SCAN": {"on_each_member's_sign": {"agree": 6, "disagree": 0}, "on_each_pair's_order": {"agree": 9, "disagree": 0, "too_close_to_tell": 6}, "mean_difference": 0.0533, "mean_absolute_difference_as_percent_of_the_mean_size": 5.5, "mean_absolute_difference_in_changes_between_members_as_percent_of_their_mean_size": 9.9}, "RPBE against r2SCAN": {"on_each_member's_sign": {"agree": 6, "disagree": 0}, "on_each_pair's_order": {"agree": 9, "disagree": 0, "too_close_to_tell": 6}, "mean_difference": 0.0767, "mean_absolute_difference_as_percent_of_the_mean_size": 7.8, "mean_absolute_difference_in_changes_between_members_as_percent_of_their_mean_size": 9.9}, "r2SCAN+rVV10 against r2SCAN": {"on_each_member's_sign": {"agree": 6, "disagree": 0}, "on_each_pair's_order": {"agree": 9, "disagree": 0, "too_close_to_tell": 6}, "mean_difference": 0.005, "mean_absolute_difference_as_percent_of_the_mean_size": 1.2, "mean_absolute_difference_in_changes_between_members_as_percent_of_their_mean_size": 33.3}}}, {"quantity": "the change in the peak of the rigid traction, in per cent", "methods_and_checks": ["The work of separation is the energy to part the crystal at a cut, per unit area, and so is the sum of the two new faces' energies. The rigid one moves the two sides apart with no atom relaxed, and the traction is its slope with the opening. The relaxed work's change for each guest is the guest's energy on the new face less that in the crystal, which is the segregation energy in Rice and Wang's theory of embrittlement. A negative one weakens the crystal. The number of guests is fixed, as in a fast fracture, and every cell is neutral. r²SCAN relaxed a member in VASP 6.6.1 (a patched build), and any other functional is a single point on its structures, strained to its own lattice but for HSE06 and r²SCAN+rVV10. On the cases calculated so far, the main method passed its check against published measurements, most of them taken from abstracts or at second hand: against hydrogen's measured heats of adsorption on metals, less those of solution, the sign was right in 16 of 16. The size was off by 27% (0.19 eV) at the median of 16, and typically 1.3 times the measured one, and the order was right in 96% of the pairs whose measurements differ by over 30%."], "members": [{"member": "1.75 per nm²", "r2SCAN": -2.4, "PBEsol": -2.2, "RPBE": -2.3, "r2SCAN+rVV10": -2.3}, {"member": "3.95 per nm²", "r2SCAN": -8.1, "PBEsol": -7.2, "RPBE": -7.7, "r2SCAN+rVV10": -7.7}, {"member": "5.26 per nm²", "r2SCAN": -10.7, "PBEsol": -9.5, "RPBE": -10.2, "r2SCAN+rVV10": -10.2}, {"member": "7.9 per nm²", "r2SCAN": -14.6, "PBEsol": -12.5, "RPBE": -13.5, "r2SCAN+rVV10": -13.9}, {"member": "15.79 per nm²", "r2SCAN": -23.3, "PBEsol": -19.0, "RPBE": -20.2, "r2SCAN+rVV10": -22.1}, {"member": "31.58 per nm²", "r2SCAN": -21.6, "PBEsol": -18.6, "RPBE": -19.0, "r2SCAN+rVV10": -20.9}], "agreement": {"margin": 1.0, "all methods": {"on_each_member's_sign": {"agree": 6, "disagree": 0}, "on_each_pair's_order": {"agree": 14, "disagree": 0, "too_close_to_tell": 1}}, "PBEsol against r2SCAN": {"on_each_member's_sign": {"agree": 6, "disagree": 0}, "on_each_pair's_order": {"agree": 14, "disagree": 0, "too_close_to_tell": 1}, "mean_difference": 1.95, "mean_absolute_difference_as_percent_of_the_mean_size": 14.5, "mean_absolute_difference_in_changes_between_members_as_percent_of_their_mean_size": 18.6}, "RPBE against r2SCAN": {"on_each_member's_sign": {"agree": 6, "disagree": 0}, "on_each_pair's_order": {"agree": 15, "disagree": 0}, "mean_difference": 1.3, "mean_absolute_difference_as_percent_of_the_mean_size": 9.7, "mean_absolute_difference_in_changes_between_members_as_percent_of_their_mean_size": 14.9}, "r2SCAN+rVV10 against r2SCAN": {"on_each_member's_sign": {"agree": 6, "disagree": 0}, "on_each_pair's_order": {"agree": 15, "disagree": 0}, "mean_difference": 0.6, "mean_absolute_difference_as_percent_of_the_mean_size": 4.5, "mean_absolute_difference_in_changes_between_members_as_percent_of_their_mean_size": 4.4}}}]}